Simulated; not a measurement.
{"formula": "BaCuCmS3", "space_group": "Cmcm", "property": "effective masses", "method": {"name": "r²SCAN without spin–orbit coupling or phonons, as the bare bands' conductivity masses, averaged over each edge's carriers at 300 K", "program": "The DFT code and BoltzTraP2 26.3.1", "known_error": "We have no test on magnets or on f bands, whose masses depend strongly on the functional."}, "notes": ["A carrier's mass is the harmonic mean over directions.", "The distance to the next band is the least at one k-point, among the states within 0.1 eV of the edge.", "The moments are held in their order, which a real crystal may have lost at 300 K. Another order, even of nearly the same energy, can halve or double a heavy mass.", "In reality an actinide's 5f bands are much changed by spin–orbit coupling and by correlation, which are left out, so the figures for any edge that is made of them are only a rough guide.", "The remaining notes are on the crystal's structure and ground state.", "Nearly all the compounds of Cm from which the hull is built are copies of like elements' compounds, so a missing competing phase is likelier than usual.", "The gap in r²SCAN is typically 20 to 30% too narrow, by our tests.", "r²SCAN can choose the wrong magnetic order, or give one to a crystal that really has none."], "values": {"electron_mass_mₑ": 0.64, "electron_masses_by_direction_mₑ": {"along a": 0.41, "along b": 0.82, "along c": 0.98}, "electron_density_of_states_mass_mₑ": 0.68, "effective_density_of_conduction_states_at_300_K_per_cm3": 1.4e+19, "distance_to_the_next_conduction_band_of_its_spin_eV": 0.48, "hole_mass_mₑ": 1.4, "hole_masses_by_direction_mₑ": {"along a": 0.81, "along c": 1.9, "along b": 2.3}, "hole_density_of_states_mass_mₑ": 1.5, "effective_density_of_valence_states_at_300_K_per_cm3": 4.5e+19, "distance_to_the_next_valence_band_of_its_spin_eV": 0.01}, "structure": {"cell": {"a": 4.06, "b": 13.537, "c": 10.434}, "sites": [["Ba", "4c", 0, 0.2559, 0.25], ["Cu", "4c", 0, 0.532, 0.25], ["Cm", "4a", 0, 0, 0], ["S", "4c", 0, 0.9338, 0.25], ["S", "8f", 0, 0.3671, 0.5689]], "relaxed_in": "r²SCAN", "starting_structure": "a guess, made by putting other elements into another crystal's structure, with its cell estimated from like compounds, by learned potentials and a fit to DFT's volumes"}, "ground_state": {"method": "r²SCAN", "program": "dft", "energy_above_hull_meV_per_atom": 0, "magnetic_order": "antiferromagnetic"}, "notes_on_the_results": {"notes": ["The magnetic cell is twice as large as the crystal's primitive cell. That folds the bands, so the next band can be the same one, brought from another wavevector."]}, "run_times": {"this_property": ["r²SCAN single point with band energies, 8 runs (24 atoms, 72 k-points, spin-polarised): from 78 s (bands at 10 k-points) to 13 min (bands at 259 k-points) on 16 vCPUs, summing to 34 min.", "BoltzTraP2, band interpolation and Boltzmann transport (24 atoms, 16 bands, 477 irreducible k-points): 11 s on 4 vCPUs (Intel Xeon).", "Together these used 8.9 vCPU-hours."]}}